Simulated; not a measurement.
{"material": "Pm-3m TmAu(110) on P-1 HfZrO₄(001) [baddeleyite (001)]", "family": "metals on semiconductors and insulators", "design": {"substrate": "HfZrO4", "film": "TmAu", "fit": 1}, "method": "One abrupt interface between two stoichiometric slabs in vacuum, at 0 K, with the film strained to the substrate. Indices are on the axes of each space group's standard setting. Each crystal was relaxed beforehand in r²SCAN+rVV10 in VASP. The learned potential PET-MAD ranked its faces and endings, and with D3 chose the arrangement, and but for magnetic metals and some other magnets set the film's thinning and inner displacements and each slab's far face, which DFT holds as they are. r²SCAN+rVV10 in our DFT code (PAW, 480 eV, dipole correction) relaxed up to 6 Å on each side of the interface, and the same atoms of each slab alone, for up to three pairs of endings. The values are those of the pair with the highest work of separation less the cost of its two cuts, which is the potential's less what the bare slabs gain in DFT. Band edges are those of the unstrained bulk crystals in HSE06, plus any spin–orbit shift from r²SCAN in VASP, lined up by the atoms' potentials in each slab's middle, and followed to the interface along any field there.", "check_against_measurements": {"summary": "The barriers were compared with published measurements on 249 pairs, whatever face was measured and with a pair's two barriers related by its measured gap, and were 0.45 eV off for electrons and 0.53 for holes (root mean square), with the largest misses on wide gaps. Their differences between two substrates under one metal beat predicting none, though for electrons only narrowly without the gaps of over 5 eV, but those between two metals on one substrate didn't: they were 0.44 eV off against 0.38, though 70% of those measured at 0.2 eV or more had the right sign. The works were compared with those of 62 pairs, mostly from liquid drops on ceramics or glass and then raised by 28% (the median by which the solid metals' calculated surface energies exceed their liquids' measured surface tensions), and were 0.76 J/m² too high on average, most of all on nitrides, SiC and diamond, and their differences were worse than predicting none (1.04 against 0.54 J/m²). The dipole is unchecked. Where two metals' barriers were calculated to differ by 0.65 eV or more, the measured difference was typically a third of that, so a ranking of metals is the calculation's, and may not hold in real contacts. The 25 electron barriers that were calculated at 0.6 eV or less, with 1.5 eV or more for holes, were 0.5 eV too low on average. About a fifth of the library was added after this comparison: most of its magnets, ordered alloys and semimetals, every crystal of over 24 atoms, and those with Pr, Nd or a noble gas. Eleven electron barriers with those metals, seven of them Cr's, were then 0.77 eV off, or 0.43 without Cr on BN, which was 2.2 eV too low. Three more were stopped unfinished.", "properties": {"electron barrier": {"bar": "missed, with an error in a change of substrate of 0.63 eV, against a bar of 0.40 and 1.31 for predicting no change", "least_change_taken_as_resolved": "0.65 eV"}, "hole barrier": {"bar": "missed, with an error in a change of substrate of 0.80 eV, against a bar of 0.40 and 1.71 for predicting no change", "least_change_taken_as_resolved": "0.8 eV"}}, "failed": {"a barrier's change between two metals on one substrate": "an error of 0.44 eV, against a bar of 0.40 and 0.38 for predicting no change", "work of separation": "an error in a change of 1.04 J/m², against a bar of 0.45 and 0.54 for predicting no change"}}, "known_limit": "Against measurements of liquid metals on crystals with a gap, this method's works of separation did worse than predicting no change. They are those of ideal, clean faces, and can be many times the measured ones, above all on diamond, SiC and nitrides. Where our DFT code holds a lanthanide's 4f shell in the core, it uses pslibrary's PAW files with an added f projector. That projector was set by agreement with VASP, so a repeat in VASP isn't wholly independent.", "warnings": ["The 4f electrons of Tm are held in the core, as for a trivalent atom, by pslibrary's PAW files with an added f projector that was set by agreement with VASP.", "HfZrO₄ is a small ordered cell, which stands for a crystal whose mixed atoms are usually disordered. Its gap and band edges may differ from a random one's by a few tenths of an eV.", "Nothing tests how far the two crystals would react in time, or whether this interface could be grown. Other faces, endings or oxygen contents can give very different values."], "caution": "Some of these results are doubtful; see the notes after them.", "substrate": {"formula": "HfZrO4", "space_group": "P-1", "lattice_lengths_A": [5.118, 5.194, 5.295], "face": "(001)", "cells_in_the_ending": 1, "outer_planes_before_relaxing": "O, ZrO at 0.8 Å, HfO at 1.6 Å, O₂ at 2.5 Å (the cut goes through a plane of O₂, and leaves it partly filled, with O)", "on_the_relaxed_bare_face": "each element's outermost atom lies at a depth of 0.0 Å for O, 0.9 Å for Zr and 1.2 Å for Hf", "hse06_gap_eV": 5.37, "r2scan_rvv10_gap_without_spin_orbit_coupling_eV": 4.29, "spin_orbit_coupling_included": true, "bare_ionisation_energy_eV": 8.3, "bare_electron_affinity_eV": 2.93}, "film": {"formula": "TmAu", "space_group": "Pm-3m", "lattice_lengths_A": [3.51, 3.51, 3.51], "face": "(110)", "cells_in_the_ending": 1, "outer_planes_before_relaxing": "TmAu, TmAu at 2.5 Å", "on_the_relaxed_bare_face": "each element's outermost atom lies at a depth of 0.0 Å for Tm and 0.2 Å for Au", "note": "The lattice lengths are the unstrained crystal's, and the bare levels the strained film's.", "bare_work_function_eV": 3.56}, "fit": "3 cells of TmAu(110) on 2 of HfZrO₄(001), with [1-10] along [100], in 53.2 Å² and 126 atoms; the film is strained by +3.1% and −1.4% in the plane and −0.6% along its normal", "values": {"electron_barrier_eV": 0.86, "hole_barrier_eV": 4.51, "work_of_separation_J_per_m2": 2.09, "shortest_distance_across_A": 2.1, "interface_dipole_eV": -0.23}, "standard_errors": {}, "definitions": {"electron_barrier_eV": "The substrate's conduction edge less the Fermi level.", "hole_barrier_eV": "The Fermi level less the substrate's valence edge.", "work_of_separation_J_per_m2": "The energy to part the interface into two relaxed slabs, with the film still strained.", "shortest_distance_across_A": "The shortest distance between an atom of the substrate and one of the film.", "interface_dipole_eV": "How far joining raises the film's levels against the substrate's, from where a common vacuum level puts them."}, "search": ["the learned potential PET-MAD, with D3's dispersion, relaxed 32 placings of 2 pairs of endings, and has a work of separation of 1.94 J/m² for this one", "HfZrO₄ ends, before relaxing and in one cell of its face, in O, ZrO at 0.8 Å, HfO at 1.6 Å, O₂ at 2.5 Å (the cut goes through a plane of O₂, and leaves it partly filled, with O)", "TmAu ends, before relaxing and in one cell of its face, in TmAu, TmAu at 2.5 Å", "HfZrO₄'s indices are on its ordered cell's axes, and its (001) is the (001) face of its parent baddeleyite", "the potential has no spin, and was given Y in place of Tm"], "other_endings": ["in the same DFT with HfZrO₄ ending in O, HfO at 0.8 Å, ZrO at 1.5 Å, O₂ at 2.5 Å (the cut goes through a plane of O₂, and leaves it partly filled, with O), which ranks 0.12 J/m² behind: electron barrier 0.81 eV, hole barrier 4.55 eV, dipole −0.25 eV and work of separation 2.02 J/m², with a bare ionisation energy of 8.36 eV for HfZrO₄ and Tm–O nearest across (its joined cell's furthest atom, of Au, moved 0.52 Å)"], "bonding": "shortest distance across 2.10 Å (Tm–O, the film's atom first); contacts within 1.17 times their covalent radii and 0.7 Å of both atoms' shortest: Tm–O 9.4 per nm² at 2.10–2.38 Å, Au–Zr 5.6 per nm² at 2.88–3.26 Å", "structure": {"cell_A": [[5.118, 0.0, 0.0], [0.025, 10.387, 0.0], [0.0, 0.0, 46.08]], "symbols": "O O Zr Hf O O O O Hf Zr O O O O Zr Hf O O O O Hf Zr O O O O Zr Hf O O O O Hf Zr O O O O Zr Hf O O O O Hf Zr O O O O Zr Hf O O O O Hf Zr O O O O Zr Hf O O O O Hf Zr O O O O Zr Hf O O O O Hf Zr O O O O Zr Hf O O O O Hf Zr O O Tm Au Tm Au Tm Au Tm Au Tm Au Tm Au Tm Au Tm Au Tm Au Tm Au Tm Au Tm Au Tm Au Tm Au Tm Au", "substrate_atoms": 96, "positions_from_the_learned_potential_A": [[2.81, 3.72, 6.74], [5.11, 1.07, 7.08], [1.57, 5.01, 7.63], [3.94, 2.48, 7.91], [0.36, 3.68, 8.4], [2.36, 1.36, 8.8], [2.75, 4.0, 9.31], [4.69, 1.72, 9.84], [1.27, 2.86, 10.22], [3.51, 0.26, 10.6], [0.07, 4.31, 10.96], [1.92, 1.36, 11.56], [2.39, 3.86, 11.87], [4.22, 0.89, 12.55], [0.84, 5.0, 12.83], [3.05, 2.41, 13.26], [4.78, 3.48, 13.53], [1.48, 1.3, 14.24], [1.98, 3.94, 14.45], [3.81, 1.76, 15.16], [0.41, 2.83, 15.43], [2.62, 0.24, 15.86], [4.36, 4.34, 16.14], [1.04, 1.37, 16.85], [1.56, 3.86, 17.07], [3.35, 0.88, 17.78], [5.09, 4.99, 18.05], [2.19, 2.4, 18.48], [3.91, 3.47, 18.76], [0.62, 1.28, 19.46], [1.12, 3.93, 19.68], [2.94, 1.75, 20.38], [4.67, 2.82, 20.66], [1.76, 0.23, 21.09], [3.5, 4.33, 21.36], [0.19, 1.33, 22.1], [0.68, 3.84, 22.37], [2.51, 0.88, 23.02], [4.23, 5.0, 23.28], [1.29, 2.35, 23.69], [3.03, 3.47, 23.98], [4.89, 1.21, 24.68], [0.31, 3.89, 25.12], [2.04, 1.68, 25.61], [3.77, 2.7, 25.75], [0.98, 0.18, 26.39], [2.92, 4.12, 26.89], [4.39, 1.55, 27.33], [2.82, 8.91, 6.74], [5.12, 6.27, 7.08], [1.58, 10.2, 7.63], [3.95, 7.67, 7.91], [0.37, 8.87, 8.4], [2.37, 6.55, 8.8], [2.76, 9.19, 9.31], [4.7, 6.92, 9.84], [1.28, 8.05, 10.22], [3.52, 5.45, 10.6], [0.08, 9.5, 10.96], [1.93, 6.55, 11.56], [2.41, 9.05, 11.87], [4.23, 6.09, 12.55], [0.85, 10.19, 12.83], [3.06, 7.6, 13.26], [4.79, 8.67, 13.53], [1.5, 6.49, 14.24], [1.99, 9.14, 14.45], [3.82, 6.95, 15.16], [0.43, 8.02, 15.43], [2.64, 5.43, 15.86], [4.38, 9.54, 16.14], [1.06, 6.56, 16.85], [1.57, 9.05, 17.07], [3.37, 6.08, 17.78], [5.11, 10.18, 18.05], [2.2, 7.59, 18.48], [3.93, 8.66, 18.76], [0.63, 6.48, 19.46], [1.13, 9.13, 19.68], [2.96, 6.94, 20.38], [4.68, 8.01, 20.66], [1.77, 5.42, 21.09], [3.51, 9.53, 21.36], [0.2, 6.53, 22.09], [0.7, 9.03, 22.37], [2.52, 6.07, 23.01], [4.23, 10.14, 23.28], [1.31, 7.54, 23.71], [3.06, 8.62, 24.02], [4.91, 6.45, 24.64], [0.32, 9.07, 25.09], [2.15, 6.78, 25.68], [3.81, 7.95, 25.86], [1.03, 5.34, 26.47], [2.78, 9.55, 26.67], [4.63, 6.6, 27.14], [3.71, 6.65, 39.34], [1.15, 8.38, 39.1], [1.15, 6.65, 36.72], [3.71, 8.38, 36.85], [3.72, 6.64, 34.19], [1.16, 8.38, 34.19], [1.17, 6.68, 31.66], [3.72, 8.47, 31.48], [3.75, 6.63, 29.1], [1.0, 8.59, 29.24], [3.72, 10.11, 39.34], [1.13, 1.46, 39.1], [1.16, 10.11, 36.72], [3.7, 1.45, 36.85], [3.72, 10.11, 34.19], [1.14, 1.45, 34.19], [1.18, 10.1, 31.66], [3.78, 1.43, 31.43], [3.63, 10.21, 28.7], [1.2, 1.4, 29.38], [3.7, 3.19, 39.34], [1.14, 4.92, 39.1], [1.14, 3.18, 36.72], [3.71, 4.92, 36.85], [3.71, 3.18, 34.19], [1.15, 4.91, 34.19], [1.15, 3.17, 31.72], [3.72, 4.84, 31.53], [3.6, 3.22, 28.9], [1.04, 4.88, 29.37]], "relaxed_positions_A": [[2.81, 3.72, 6.74], [5.11, 1.07, 7.08], [1.57, 5.01, 7.63], [3.94, 2.48, 7.91], [0.36, 3.68, 8.4], [2.36, 1.36, 8.8], [2.75, 4.0, 9.31], [4.69, 1.72, 9.84], [1.27, 2.86, 10.22], [3.51, 0.26, 10.6], [0.07, 4.31, 10.96], [1.92, 1.36, 11.56], [2.39, 3.86, 11.87], [4.22, 0.89, 12.55], [0.84, 5.0, 12.83], [3.05, 2.41, 13.26], [4.78, 3.48, 13.53], [1.48, 1.3, 14.24], [1.98, 3.94, 14.45], [3.81, 1.76, 15.16], [0.41, 2.83, 15.43], [2.62, 0.24, 15.86], [4.36, 4.34, 16.14], [1.04, 1.37, 16.85], [1.56, 3.86, 17.07], [3.35, 0.88, 17.78], [5.09, 4.99, 18.05], [2.19, 2.4, 18.48], [3.91, 3.47, 18.76], [0.62, 1.28, 19.46], [1.12, 3.93, 19.68], [2.94, 1.75, 20.38], [4.67, 2.82, 20.66], [1.76, 0.23, 21.09], [3.5, 4.33, 21.36], [0.18, 1.35, 22.06], [0.68, 3.85, 22.33], [2.5, 0.88, 22.99], [4.24, 5.0, 23.3], [1.29, 2.35, 23.69], [3.01, 3.49, 23.96], [4.87, 1.21, 24.65], [0.28, 3.89, 25.06], [2.03, 1.69, 25.56], [3.75, 2.69, 25.75], [0.97, 0.16, 26.39], [2.89, 4.07, 26.9], [4.33, 1.54, 27.34], [2.82, 8.91, 6.74], [5.12, 6.27, 7.08], [1.58, 10.2, 7.63], [3.95, 7.67, 7.91], [0.37, 8.87, 8.4], [2.37, 6.55, 8.8], [2.76, 9.19, 9.31], [4.7, 6.92, 9.84], [1.28, 8.05, 10.22], [3.52, 5.45, 10.6], [0.08, 9.5, 10.96], [1.93, 6.55, 11.56], [2.41, 9.05, 11.87], [4.23, 6.09, 12.55], [0.85, 10.19, 12.83], [3.06, 7.6, 13.26], [4.79, 8.67, 13.53], [1.5, 6.49, 14.24], [1.99, 9.14, 14.45], [3.82, 6.95, 15.16], [0.43, 8.02, 15.43], [2.64, 5.43, 15.86], [4.38, 9.54, 16.14], [1.06, 6.56, 16.85], [1.57, 9.05, 17.07], [3.37, 6.08, 17.78], [5.11, 10.18, 18.05], [2.2, 7.59, 18.48], [3.93, 8.66, 18.76], [0.63, 6.48, 19.46], [1.13, 9.13, 19.68], [2.96, 6.94, 20.38], [4.68, 8.01, 20.66], [1.77, 5.42, 21.09], [3.51, 9.53, 21.36], [0.21, 6.54, 22.05], [0.7, 9.03, 22.33], [2.52, 6.08, 22.99], [4.23, 10.13, 23.3], [1.34, 7.55, 23.73], [3.07, 8.64, 24.03], [4.93, 6.47, 24.6], [0.32, 9.07, 25.03], [2.14, 6.83, 25.67], [3.86, 7.97, 25.92], [1.05, 5.34, 26.42], [2.75, 9.57, 26.67], [4.55, 6.44, 27.07], [3.76, 6.71, 39.05], [1.2, 8.44, 38.81], [1.2, 6.71, 36.43], [3.77, 8.44, 36.56], [3.77, 6.71, 33.9], [1.21, 8.44, 33.9], [1.25, 6.77, 31.45], [3.79, 8.51, 31.43], [3.87, 6.65, 29.05], [0.84, 8.66, 29.04], [3.77, 10.18, 39.05], [1.19, 1.52, 38.81], [1.21, 10.17, 36.43], [3.75, 1.52, 36.56], [3.78, 10.17, 33.9], [1.2, 1.51, 33.9], [1.22, 10.15, 31.46], [3.85, 1.48, 31.38], [3.6, 10.23, 28.64], [1.19, 1.47, 29.26], [3.76, 3.25, 39.05], [1.2, 4.98, 38.81], [1.2, 3.25, 36.43], [3.76, 4.98, 36.56], [3.76, 3.24, 33.9], [1.21, 4.98, 33.9], [1.16, 3.23, 31.53], [3.71, 4.88, 31.44], [3.59, 3.22, 28.85], [1.13, 4.94, 29.27]], "largest_force_eV_per_A": 0.076}, "notes_on_the_results": {"warnings": ["HfZrO₄'s bare levels, and so the dipole, are those of its partly filled plane, and may be far from a real surface's. So may the line-up, where the crystals hardly bond."]}, "run_times": ["structure search with the learned potential PET-MAD and D3 (126 atoms): 297 s on 16 vCPUs (AMD EPYC).", "r²SCAN+rVV10 potentials and edges of a bulk crystal in our DFT code (12 atoms): 6 s on 16 vCPUs (AMD EPYC).", "HSE06 band edges of a bulk crystal in our DFT code (12 atoms): 9 s on 16 vCPUs (AMD EPYC).", "r²SCAN+rVV10 relaxation of a slab in our DFT code, 5 runs (30 to 126 atoms): 68 to 1,117 s each on 16 vCPUs (Intel Xeon).", "r²SCAN+rVV10 single point of a slab in our DFT code, 5 runs (30 to 126 atoms): 68 to 608 s each on 16 vCPUs (Intel Xeon)."]}